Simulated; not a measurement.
{"property": "migration barrier, by several methods", "host": "InP", "host_structure": "zinc-blende", "defect": "interstitial Cu", "charge": 1, "unpaired_electrons": 0, "definition": "The highest point of the lowest path that was found on which the guest can travel without end in at least one direction, counted from the defect's lowest form (a form is a relaxed local minimum), at a fixed charge and spin. As for diffusion in equilibrium, the path needn't pass through that form, though a guest that starts there has to get out of it first. The guest may take a host atom's site while that atom stays beside it (within 3.3 Å for the lowest form, unless the path has a lower one, and about 4.7 Å on the way, or 0.3 Å more in the larger cell). It leaves out the energy to form the defect, and any trapping at others. That path is r²SCAN's, for travel in all three dimensions. A rough first look in r²SCAN tried the charges +2, +1 and 0, and set aside +2 and 0, for which it had no lowest form that held its carriers. This one was taken as the only one left. It needn't be the stable one at a given Fermi level.", "in_every_method": "The structures are r²SCAN's, in fixed supercells on the host's r²SCAN lattice, and the other methods' values are at those. A method shares the doubts of those that it builds on. There is no zero-point, thermal or spin–orbit term, and the two functionals have no added dispersion term. The values are for supercells with no spin polarisation, and a state with opposite moments on two parts of the defect can be lower. A charged cell has a uniform background, and no correction, which would nearly cancel in a barrier.", "check_against_measurements": "The measured barriers were of guests and vacancies, mostly in silicon, all under 2.1 eV, and none of a halogen. RPA+ and CCSD(T) came no nearer than r²SCAN. The search can miss a lower form or path, which no later method would mend, and a measured barrier can include trapping or be along a harder direction.", "methods": [{"method": "r²SCAN", "program": "dft", "how": "Plane-wave PAW DFT, on the host's r²SCAN lattice, with the supercell fixed and all atoms free. Forms were relaxed from many starts and joined by climbing-image elastic bands, in r²SCAN at 420 eV, in 64 sites with 2×2×2 k-points. The search then went on from its low forms and hops in 216 sites with one mean-value k-point. In all it took 44 relaxations and 30 bands in r²SCAN. r²SCAN's barrier is from single points on the deciding structures, at 520 eV with 2×2×2 k-points. Those runs were made earlier, and aren't among the times below.", "known_error": "It missed 20 measured barriers in covalent semiconductors by 0.11 eV on average (at worst 0.75 too low).", "barrier_eV": 0.75}, {"method": "HSE06", "program": "dft", "how": "r²SCAN's value, plus the change from r²SCAN to HSE06 in self-consistent single points, in 64 sites at 520 eV with 2×2×2 k-points.", "known_error": "It missed 20 measured barriers in covalent semiconductors by 0.14 eV on average (at worst 0.76 too low).", "barrier_eV": 0.71}, {"method": "RPA+ on r²SCAN's orbitals", "program": "dft", "how": "r²SCAN's value, plus the change from r²SCAN to exact exchange with random-phase correlation and a local short-range correction, evaluated once on r²SCAN's orbitals. That is for the whole cell of 64 sites at 500 eV, without the cores' correlation, at the one k-point (½, ½, 0).", "known_error": "It missed 19 measured barriers in covalent semiconductors by 0.11 eV on average (at worst 0.78 too low). Another k-point moved its change by up to 0.24 eV in a test with a small gap, and by 0.03 or less in four others.", "barrier_eV": 0.66, "each_run_with_its_scf": ["19.7 minutes on 32 vCPUs, with 20 GiB", "19.6 minutes on 32 vCPUs, with 20 GiB"]}, {"method": "RPA+ on HSE06's orbitals", "program": "dft", "how": "HSE06's value, plus the change from HSE06 to exact exchange with random-phase correlation and a local short-range correction, evaluated once on HSE06's orbitals. That is for the whole cell of 64 sites at 500 eV, without the cores' correlation, at the one k-point (½, ½, 0).", "known_error": "It missed 20 measured barriers in covalent semiconductors by 0.11 eV on average (at worst 0.77 too low). Other k-points moved its change by up to 0.05 eV in five hops in Si and Ge.", "barrier_eV": 0.66, "each_run_with_its_scf": ["22.7 minutes on 32 vCPUs, with 28 GiB", "24.9 minutes on 32 vCPUs, with 28 GiB"]}, {"method": "CCSD(T) embedded in RPA+", "program": "dft", "how": "The value in RPA+ on HSE06's orbitals, plus the change when coupled cluster with singles, doubles and perturbative triples replaces it for 60 electrons on and around 1 Cu, 4 P and 1 In, in the same cell and at the same k-point. It keeps about 8 to 11 virtual natural orbitals for each occupied one, with an MP2 correction for more. The rest of the crystal stays in RPA+.", "known_error": "It missed 20 measured barriers in covalent semiconductors by 0.11 eV on average (at worst 0.73 too low). A larger region or more virtual orbitals moved it by up to 0.03 eV in five simple closed-shell hops.", "barrier_eV": 0.74, "each_run_with_its_scf_and_rpa": ["36.7 minutes on 60 vCPUs, with 51 GiB", "44.8 minutes on 60 vCPUs, with 51 GiB"]}], "warnings_in_those_runs": {"correlation_precision": "With these settings, the correlated method runs partly below double precision."}, "structures": {"about": "r²SCAN's places in the smaller cell, in Å, of the atoms near the change, at the minimum and then at the saddle, where like atoms are paired by nearness. The saddle needn't lie beside the minimum, so the arrows needn't show a single hop, and an atom's periodic image may be nearer to the guest than the place that is shown. A star marks CCSD(T)'s region.", "unit_cell_ang": [[5.907, 0.0, 0.0], [0.0, 5.907, 0.0], [0.0, 0.0, 5.907]], "supercell_ang": [[0.0, 0.0, 11.814], [11.814, 0.0, 0.0], [0.0, 11.814, 0.0]], "atoms": ["Cu* 0.00 0.00 0.00 → 1.31 -0.83 0.64", "P* 1.06 -1.06 -1.85 → 1.12 -1.02 -1.78", "P* -1.86 -1.05 1.07 → -1.90 -1.08 1.09", "P* 1.05 1.86 1.07 → 1.12 1.80 1.04", "In* 2.69 0.42 -0.40 → 2.82 0.68 -0.62", "P* 4.05 -1.09 1.10 → 3.94 -1.02 1.04", "In -0.42 -2.69 -0.40 → -0.48 -2.62 -0.40", "In -0.42 0.42 2.70 → -0.43 0.38 2.60", "In 2.54 -2.54 2.56 → 2.52 -2.57 2.60", "P -1.88 1.88 -1.87 → -1.90 1.88 -1.86", "P 1.09 -4.06 1.10 → 1.06 -4.04 1.09"]}, "run_times": ["r²SCAN single point, in the DFT code, 2 runs (65 atoms): 24 to 27 s each on 16 vCPUs (AMD EPYC).", "HSE06 single point, in the DFT code, 2 runs (65 atoms): 177 to 287 s each on 16 vCPUs (AMD EPYC).", "RPA+ single point on r²SCAN's orbitals, in the DFT code, 2 runs (65 atoms): 1,181 to 1,183 s each on 32 vCPUs (AMD EPYC).", "RPA+ single point on HSE06's orbitals, in the DFT code, 2 runs (65 atoms): 1,364 to 1,497 s each on 32 vCPUs (AMD EPYC).", "CCSD(T) within RPA+ single point on HSE06's orbitals, in the DFT code, with no result, 2 runs (65 atoms): 2,385 to 2,488 s each on 32 vCPUs (AMD EPYC).", "CCSD(T) within RPA+ single point on HSE06's orbitals, in the DFT code, 2 runs (65 atoms): 2,203 to 2,691 s each on 60 vCPUs (AMD EPYC)."]}